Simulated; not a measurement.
{"material": "amorphous Si₇₁Ta₁₉Ti₁₀ oxynitride with 39% N", "family": "silicate, aluminate and oxynitride glasses", "design": {"Al": 0, "Mg": 0, "Sr": 0, "La": 0, "Y": 0, "Sc": 0, "Ta": 19, "Ti": 10, "nitrogen": 39}, "nominal_atomic_percent": {"Si": 25.79, "Ta": 6.9, "Ti": 3.63, "O": 38.84, "N": 24.83}, "method": "One small cell of this glass, which a learned potential quenched from the melt. r²SCAN in the DFT code relaxed the atoms without spin, in a cell whose volume the potential had set, and HSE06 was run on the result. A gap lies between a cell's highest filled and lowest empty levels at Γ, so tail and defect states count. The formation energy is from the elements' crystals and O₂ and N₂ molecules, with no correction. The quench is many orders of magnitude faster than any real melt's, and the glass has no hydrogen or pores, so a deposited film may be denser or lighter. This composition may crystallise, unmix or lose nitrogen when it is really melted.", "check_against_measurements": "None of these values has been checked against measurements.", "atoms_in_the_cell": {"N": 19, "O": 30, "Si": 20, "Ta": 5, "Ti": 3}, "shows_crystalline_order": false, "formation_energy_ev_per_atom": -2.142, "r2scan_gap_ev": 2.973, "hse06_gap_ev": 4.066, "relaxation": {"converged": true, "steps": 8, "energy_change_ev": -0.17, "largest_force_left_ev_per_angstrom": 0.029}, "structure_from_the_learned_potential": {"cubic_cell_side_angstrom": 10.125, "positions_angstrom": {"N": [[2.411, 9.876, 8.661], [8.808, 5.663, 8.904], [0.528, 8.327, 8.361], [3.12, 2.186, 5.935], [7.086, 0.491, 1.019], [3.387, 8.658, 3.341], [9.83, 0.415, 9.81], [1.825, 8.453, 5.968], [3.342, 7.415, 8.114], [0.6, 4.784, 0.783], [8.009, 5.339, 1.583], [8.839, 1.614, 4.674], [9.054, 2.59, 1.291], [1.365, 0.524, 4.454], [4.833, 9.148, 9.886], [9.093, 9.277, 5.098], [3.34, 6.959, 0.888], [3.767, 3.95, 1.423], [6.479, 2.958, 2.317]], "O": [[4.773, 7.336, 5.573], [1.464, 6.982, 2.515], [3.553, 4.969, 6.453], [8.818, 4.038, 3.654], [8.315, 1.123, 7.602], [0.682, 1.223, 7.095], [3.996, 9.986, 5.293], [2.215, 4.715, 3.536], [7.522, 8.951, 9.145], [5.562, 5.547, 2.428], [3.866, 1.763, 9.692], [0.046, 2.865, 9.005], [5.355, 6.462, 9.013], [1.728, 2.29, 0.988], [6.493, 9.216, 5.721], [4.583, 3.746, 4.077], [4.753, 0.608, 7.643], [6.011, 1.66, 5.754], [9.48, 7.355, 0.573], [6.605, 7.721, 1.06], [8.683, 3.79, 6.32], [6.505, 5.506, 6.806], [1.704, 9.17, 1.026], [8.327, 7.597, 7.127], [0.849, 3.117, 5.214], [4.36, 1.432, 1.976], [6.038, 0.169, 3.405], [6.733, 7.439, 3.502], [9.491, 0.135, 2.446], [9.814, 6.171, 5.831]], "Si": [[2.136, 8.481, 7.642], [9.322, 3.217, 4.942], [0.376, 3.104, 0.48], [6.01, 1.268, 2.193], [2.545, 9.363, 4.683], [8.83, 0.861, 1.126], [1.075, 9.489, 9.681], [3.986, 0.278, 9.021], [5.09, 4.011, 2.546], [6.497, 9.145, 0.248], [8.07, 3.698, 2.223], [9.793, 0.303, 4.046], [6.817, 6.515, 2.119], [1.504, 1.679, 5.761], [4.493, 1.196, 6.164], [3.388, 2.354, 0.994], [4.213, 7.48, 9.62], [9.752, 1.429, 8.345], [2.534, 8.086, 1.952], [9.271, 5.736, 0.458]], "Ta": [[5.423, 8.623, 4.247], [7.642, 0.582, 5.901], [4.72, 6.272, 7.105], [2.249, 5.379, 1.764], [8.386, 5.563, 7.043]], "Ti": [[9.974, 7.982, 6.117], [8.899, 7.775, 8.969], [3.057, 3.937, 5.016]]}}, "structure_relaxed_by_dft": {"cubic_cell_side_angstrom": 10.125, "positions_angstrom": {"N": [[2.424, 9.88, 8.673], [8.807, 5.701, 8.916], [0.555, 8.327, 8.393], [3.121, 2.196, 5.929], [7.075, 0.484, 1.021], [3.385, 8.671, 3.332], [9.849, 0.442, 9.82], [1.779, 8.489, 5.966], [3.365, 7.428, 8.093], [0.582, 4.773, 0.782], [7.998, 5.329, 1.589], [8.838, 1.603, 4.681], [9.055, 2.576, 1.306], [1.361, 0.545, 4.432], [4.841, 9.14, 9.877], [9.074, 9.27, 5.088], [3.343, 6.946, 0.888], [3.787, 3.963, 1.432], [6.487, 2.95, 2.352]], "O": [[4.736, 7.329, 5.542], [1.487, 6.954, 2.522], [3.542, 4.952, 6.482], [8.833, 4.027, 3.652], [8.334, 1.113, 7.589], [0.699, 1.244, 7.098], [3.985, 9.98, 5.304], [2.196, 4.686, 3.544], [7.544, 8.953, 9.16], [5.564, 5.563, 2.468], [3.888, 1.772, 9.69], [0.029, 2.879, 8.995], [5.34, 6.416, 8.997], [1.749, 2.317, 0.97], [6.487, 9.193, 5.752], [4.583, 3.768, 4.083], [4.762, 0.614, 7.644], [5.998, 1.662, 5.736], [9.456, 7.346, 0.599], [6.584, 7.699, 1.049], [8.67, 3.801, 6.315], [6.511, 5.568, 6.787], [1.689, 9.153, 1.04], [8.375, 7.579, 7.152], [0.84, 3.124, 5.212], [4.362, 1.428, 1.97], [6.042, 0.162, 3.4], [6.731, 7.464, 3.498], [9.477, 0.121, 2.437], [9.785, 6.171, 5.776]], "Si": [[2.138, 8.486, 7.633], [9.315, 3.219, 4.956], [0.372, 3.084, 0.475], [6.0, 1.265, 2.191], [2.535, 9.366, 4.674], [8.819, 0.848, 1.114], [1.088, 9.488, 9.686], [3.999, 0.287, 9.028], [5.108, 4.023, 2.544], [6.501, 9.133, 0.242], [8.071, 3.689, 2.23], [9.79, 0.29, 4.037], [6.817, 6.518, 2.126], [1.504, 1.691, 5.746], [4.485, 1.19, 6.164], [3.41, 2.37, 0.985], [4.219, 7.449, 9.616], [9.771, 1.433, 8.336], [2.556, 8.072, 1.939], [9.262, 5.741, 0.47]], "Ta": [[5.437, 8.625, 4.266], [7.63, 0.595, 5.894], [4.71, 6.278, 7.083], [2.223, 5.351, 1.78], [8.377, 5.581, 7.046]], "Ti": [[9.953, 7.966, 6.102], [8.922, 7.774, 8.973], [3.074, 3.952, 5.016]]}}, "run_times": ["a learned potential's quench at 7 K/ps in LAMMPS, 4 melts to a run, 4 runs (399 to 402 atoms): 3,301 to 3,812 s each on 4 vCPUs (AMD EPYC).", "a learned potential's quench of 6 small cells in LAMMPS (77 atoms): 192 s on 4 vCPUs (AMD EPYC).", "r²SCAN relaxation, 6 runs (77 to 80 atoms): 28 to 45 s each on 16 vCPUs (AMD EPYC, Intel Xeon).", "r²SCAN single point, 6 runs (77 to 80 atoms): 5 to 16 s each on 16 vCPUs (AMD EPYC, Intel Xeon).", "HSE06 single point, 6 runs (77 to 80 atoms): 14 to 30 s each on 16 vCPUs (AMD EPYC, Intel Xeon)."]}